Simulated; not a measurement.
{"formula": "Fr2HgCl2F2", "space_group": "I4/mmm", "property": "band gap", "method": {"name": "HSE06, without phonons or spin–orbit coupling, but for the values that name the coupling", "program": "dft", "known_error": "In our tests on 150 semiconductors to which it gave 1 to 4 eV, HSE06 missed the measured gap by 0.3 eV on average, and was up to about 1 eV too narrow in ionic ones."}, "notes": ["The change that spin–orbit coupling makes to the gap is from HSE06 made self-consistent with it.", "In our tests on 16 gaps under 4 eV, HSE06 with the coupling was 0.2 eV narrower than measured on average, and it can be 1 eV narrower in an ionic crystal.", "Coordinates of k are in the reciprocal axes of the conventional cell.", "The remaining notes are on the crystal's structure and ground state.", "Nearly all the compounds of Fr from which the hull is built are copies of like elements' compounds, so a missing competing phase is likelier than usual."], "structure": {"cell": {"a": 4.946, "c": 16.038}, "sites": [["Fr", "4e", 0, 0, 0.3775], ["Hg", "2a", 0, 0, 0], ["Cl", "4e", 0, 0, 0.1546], ["F", "4c", 0, 0.5, 0]], "relaxed_in": "r²SCAN+rVV10", "starting_structure": "a guess, made by putting other elements into another crystal's structure, with its cell estimated from like compounds, by learned potentials and a fit to DFT's volumes"}, "values": {"band_gap_eV": 3.65, "gap_type": "indirect", "valence_top_at": "zone-boundary point k = (0.5, 0.5, 0.5)", "conduction_bottom_at": "Γ", "least_direct_gap_eV": 4.62, "least_direct_gap_at": "Γ", "band_gap_with_spin_orbit_eV": 3.58, "least_direct_gap_with_spin_orbit_eV": 4.36}, "ground_state": {"method": "r²SCAN+rVV10", "program": "dft", "energy_above_hull_meV_per_atom": 0, "band_gap_eV": 2.67, "band_gap_with_spin_orbit_eV": 2.61, "magnetic_order": "none"}, "run_times": {"this_property": ["HSE06 single point with band energies, 2 runs (7 atoms): 8 s (25 k-points, bands at 2 k-points) and 17 s (75 k-points, bands at 3 k-points) on 16 vCPUs (Intel Xeon).", "HSE06+SOC single point with band energies (7 atoms, 25 k-points, bands at 2 k-points): 4.3 min on 32 vCPUs (Intel Xeon).", "Together these used 2.4 vCPU-hours."]}}